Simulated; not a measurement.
{"formula": "Sc2PtAl", "space_group": "P4/mmm", "property": "Bader charges", "method": {"name": "r²SCAN, with Bader's analysis of the density", "program": "our DFT code", "known_error": "In our tests on over 100 crystals, our DFT code's and VASP's mean charges of an element differed by 0.01 e in the median, and by about 0.3 e at most, in perchlorates, where our DFT code's match a calculation with all the electrons."}, "notes": ["A Bader charge is not an oxidation state: in a salt it's usually smaller, and in an alloy it also counts how the atoms share the space.", "Our own script averages the atoms' charges, and gives any maximum of the density on a bond between two like atoms of a non-metal or metalloid to those atoms.", "Electrons between the atoms, as in an electride, count as an atom's unless the density has a maximum there.", "The values leave out spin–orbit coupling."], "structure": {"cell": {"a": 3.387, "c": 6.421}, "sites": [["Sc", "2g", 0, 0, 0.2387], ["Pt", "1c", 0.5, 0.5, 0], ["Al", "1d", 0.5, 0.5, 0.5]], "relaxed_in": "r²SCAN", "starting_structure": "a guess, made by putting other elements into a known structure and scaling its cell"}, "values": {"mean_charges_e": {"Sc": 1.51, "Pt": -2.05, "Al": -0.98}, "mean_basin_volumes_Å3": {"Sc": 11.1, "Pt": 27.6, "Al": 23.8}}, "ground_state": {"method": "r²SCAN", "program": "our DFT code", "energy_above_hull_meV_per_atom": 66, "magnetic_order": "none"}, "run_times": {"this_property": ["Our DFT code, r²SCAN single point with Bader charges (4 atoms, 2,744 k-points): 10 s on 4 vCPUs (AMD EPYC)."]}}